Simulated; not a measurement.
{"material": "I-42d CdGeAs₂(100) on Fd-3m Si(110)", "family": "junctions of semiconductors and insulators", "design": {"substrate": "Si", "film": "CdGeAs2", "fit": 1}, "method": "One abrupt interface between two stoichiometric slabs in vacuum, at 0 K, with the film strained to the substrate. Indices are on the axes of each space group's standard setting. Each crystal was relaxed beforehand in r²SCAN+rVV10 in VASP. The learned potential PET-MAD ranked its faces and endings, and with D3 chose the arrangement, and but for magnetic metals and some other magnets set the film's thinning and inner displacements and each slab's far face, which DFT holds as they are. r²SCAN+rVV10 in our DFT code (PAW, 480 eV, dipole correction) relaxed up to 6 Å on each side of the interface, and the same atoms of each slab alone, for up to three pairs of endings. The values are those of the pair with the highest work of separation less the cost of its two cuts, which is the potential's less what the bare slabs gain in DFT. Band edges are those of the unstrained bulk crystals in HSE06, plus any spin–orbit shift from r²SCAN in VASP, lined up by the atoms' potentials in each slab's middle, and followed to the interface along any field there.", "check_against_measurements": {"summary": "The valence offsets were compared with published measurements on 103 pairs, whatever face was measured, and the conduction offsets on 40, many of them derived from measured gaps. They were 0.91 and 0.93 eV off (root mean square). Half of the valence offsets were within 0.38 eV, but 19 missed by over 1 eV, and the worst by 3.9 eV. Sorted afterwards, those with a face that is said to be made neutral by a partly filled plane, or with a warning of a field, did no better than predicting no change, and those with a gap of over 6 eV were about 1.2 eV off. The work and the dipole are unchecked. About a fifth of the library was added after this comparison: most of its magnets, ordered alloys and semimetals, every crystal of over 24 atoms, and those with Pr, Nd or a noble gas.", "properties": {"valence offset": {"bar": "missed, with a mean error in a change of 0.92 eV, against a bar of 0.35 and 1.76 for predicting no change", "least_change_taken_as_resolved": "0.95 eV"}, "conduction offset": {"bar": "missed, with a mean error in a change of 0.70 eV, against a bar of 0.35 and 1.42 for predicting no change", "least_change_taken_as_resolved": "0.95 eV"}}}, "warnings": ["Nothing tests how far the two crystals would react in time, or whether this interface could be grown. Other faces, endings or oxygen contents can give very different values."], "caution": "Some of these results are doubtful; see the notes after them.", "substrate": {"formula": "Si", "space_group": "Fd-3m", "lattice_lengths_A": [5.431, 5.431, 5.431], "face": "(110)", "cells_in_the_ending": 1, "outer_planes_before_relaxing": "Si₂, Si₂ at 1.9 Å", "hse06_gap_eV": 1.12, "r2scan_rvv10_gap_without_spin_orbit_coupling_eV": 0.72, "spin_orbit_coupling_included": false, "bare_ionisation_energy_eV": 5.51, "bare_electron_affinity_eV": 4.39}, "film": {"formula": "CdGeAs2", "space_group": "I-42d", "lattice_lengths_A": [5.96, 5.96, 11.266], "face": "(100)", "cells_in_the_ending": 1, "outer_planes_before_relaxing": "CdGe, As₃ at 1.4 Å, As at 1.7 Å, Cd₂Ge₂ at 3.0 Å (the cut goes through a plane of Cd₂Ge₂, and leaves it partly filled, with CdGe)", "on_the_relaxed_bare_face": "each element's outermost atom lies at a depth of 0.0 Å for Ge, 1.1 Å for Cd and 1.3 Å for As", "note": "The lattice lengths are the unstrained crystal's, and the bare levels the strained film's.", "hse06_gap_eV": 0.45, "r2scan_rvv10_gap_without_spin_orbit_coupling_eV": 0.15, "spin_orbit_coupling_included": true, "bare_ionisation_energy_eV": 4.49, "bare_electron_affinity_eV": 4.04}, "fit": "2 cells of CdGeAs₂(100) on 6 of Si(110), with [001] along [001], in 125.1 Å² and 284 atoms; the film is strained by −3.4% and −3.6% in the plane and +3.8% along its normal", "values": {"valence_offset_eV": 0.22, "conduction_offset_eV": -0.44, "work_of_separation_J_per_m2": 1.68, "shortest_distance_across_A": 2.32, "interface_dipole_eV": -0.8, "alignment": "straddling (type I), with the lower conduction edge in CdGeAs₂ and the higher valence edge in CdGeAs₂"}, "standard_errors": {}, "definitions": {"valence_offset_eV": "The film's valence edge less the substrate's.", "conduction_offset_eV": "The film's conduction edge less the substrate's.", "work_of_separation_J_per_m2": "The energy to part the interface into two relaxed slabs, with the film still strained.", "shortest_distance_across_A": "The shortest distance between an atom of the substrate and one of the film.", "interface_dipole_eV": "How far joining raises the film's levels against the substrate's, from where a common vacuum level puts them."}, "search": ["the learned potential PET-MAD, with D3's dispersion, relaxed 32 placings of 2 pairs of endings, and has a work of separation of 1.71 J/m² for this one", "Si ends, before relaxing and in one cell of its face, in Si₂, Si₂ at 1.9 Å", "CdGeAs₂ ends, before relaxing and in one cell of its face, in CdGe, As₃ at 1.4 Å, As at 1.7 Å, Cd₂Ge₂ at 3.0 Å (the cut goes through a plane of Cd₂Ge₂, and leaves it partly filled, with CdGe)", "the far face of Si, away from the interface, is capped with hydrogen, which the count of atoms includes"], "other_endings": ["in the same DFT with CdGeAs₂ ending in As₂, Cd₂Ge₂ at 1.5 Å, As₃ at 2.9 Å (the cut goes through a plane of As₄, and leaves it partly filled, with As₂), which ranks 0.15 J/m² behind: valence offset +0.15 eV, conduction offset −0.51 eV, dipole −0.46 eV and work of separation 1.49 J/m², with a bare ionisation energy of 4.90 eV for CdGeAs₂ and As–Si nearest across (its joined cell's furthest atom, of Cd, moved 1.30 Å; less sure, for states deep in a bare slab's gap, a rearranged joined cell and the start of a reaction or of mixing)"], "bonding": "shortest distance across 2.32 Å (As–Si, the film's atom first); contacts within 1.17 times their covalent radii and 0.7 Å of both atoms' shortest: As–Si 4.8 per nm² at 2.32–2.49 Å, Ge–Si 3.2 per nm² at 2.39–2.59 Å, Cd–Si 1.6 per nm² at 2.53–2.55 Å", "structure": {"cell_A": [[0.0, 10.862, 0.0], [-11.521, 0.0, 0.0], [0.0, 0.0, 61.44]], "symbols": "Si Si Si Si Si Si Si Si Si Si Si Si Si Si Si Si Si Si Si Si Si Si Si Si H H Si Si Si Si Si Si Si Si Si Si Si Si Si Si Si Si Si Si Si Si Si Si Si Si H H Si Si Si Si Si Si Si Si Si Si Si Si Si Si Si Si Si Si Si Si Si Si Si Si H H Si Si Si Si Si Si Si Si Si Si Si Si Si Si Si Si Si Si Si Si Si Si Si Si H H Si Si Si Si Si Si Si Si Si Si Si Si Si Si Si Si Si Si Si Si Si Si Si Si H H Si Si Si Si Si Si Si Si Si Si Si Si Si Si Si Si Si Si Si Si Si Si Si Si H H Cd Ge As As As As Cd Cd Ge Ge As As As As Cd Cd Ge Ge As As As As Cd Cd Ge Ge As As As As Cd Cd Ge Ge As As As As Cd Cd Ge Ge As As As As Cd Cd Ge Ge As As As As Cd Cd Ge Ge As As As As Cd Ge Cd Ge As As As As Cd Cd Ge Ge As As As As Cd Cd Ge Ge As As As As Cd Cd Ge Ge As As As As Cd Cd Ge Ge As As As As Cd Cd Ge Ge As As As As Cd Cd Ge Ge As As As As Cd Cd Ge Ge As As As As Cd Ge", "substrate_atoms": 156, "positions_from_the_learned_potential_A": [[-7.67, 1.35, 7.89], [-5.75, 0.02, 7.88], [-5.75, 4.08, 9.78], [-7.67, 2.72, 9.78], [-7.68, 1.36, 11.7], [-5.76, 0.0, 11.7], [-5.76, 4.07, 13.61], [-7.68, 2.72, 13.61], [-7.68, 1.36, 15.53], [-5.76, 0.0, 15.53], [-5.76, 4.07, 17.45], [-7.68, 2.72, 17.45], [-7.68, 1.36, 19.37], [-5.76, 0.0, 19.37], [-5.76, 4.07, 21.29], [-7.68, 2.72, 21.29], [-7.68, 1.36, 23.21], [-5.76, 0.0, 23.21], [-5.79, 4.04, 25.12], [-7.7, 2.66, 25.2], [-7.69, 1.38, 27.24], [-5.74, 0.07, 27.04], [-5.7, 4.35, 29.01], [-7.64, 2.87, 29.16], [-7.67, 2.22, 6.67], [-5.75, 10.01, 6.67], [-7.67, 6.79, 7.89], [-5.75, 5.45, 7.88], [-5.75, 9.51, 9.78], [-7.67, 8.15, 9.78], [-7.68, 6.79, 11.7], [-5.76, 5.44, 11.7], [-5.76, 9.5, 13.61], [-7.68, 8.15, 13.61], [-7.68, 6.79, 15.53], [-5.76, 5.43, 15.53], [-5.76, 9.5, 17.45], [-7.68, 8.15, 17.45], [-7.68, 6.79, 19.37], [-5.76, 5.43, 19.37], [-5.76, 9.5, 21.29], [-7.68, 8.15, 21.29], [-7.68, 6.79, 23.21], [-5.76, 5.43, 23.21], [-5.77, 9.54, 25.14], [-7.69, 8.15, 25.19], [-7.71, 6.8, 27.17], [-5.8, 5.47, 26.97], [-5.74, 9.53, 28.87], [-7.61, 8.19, 29.15], [-7.67, 7.65, 6.67], [-5.75, 4.58, 6.67], [-3.83, 1.35, 7.89], [-1.91, 0.02, 7.88], [-1.91, 4.08, 9.78], [-3.83, 2.72, 9.78], [-3.84, 1.36, 11.7], [-1.92, 0.0, 11.7], [-1.92, 4.07, 13.61], [-3.84, 2.72, 13.61], [-3.84, 1.36, 15.53], [-1.92, 0.0, 15.53], [-1.92, 4.07, 17.45], [-3.84, 2.72, 17.45], [-3.84, 1.36, 19.37], [-1.92, 0.0, 19.37], [-1.92, 4.07, 21.29], [-3.84, 2.72, 21.29], [-3.84, 1.36, 23.21], [-1.92, 0.0, 23.21], [-1.92, 4.02, 25.07], [-3.85, 2.7, 25.15], [-3.79, 1.42, 27.14], [-1.97, 10.75, 27.06], [-1.68, 4.29, 28.84], [-3.73, 3.1, 28.92], [-3.83, 2.22, 6.67], [-1.91, 10.01, 6.67], [-3.83, 6.79, 7.89], [-1.91, 5.45, 7.88], [-1.91, 9.51, 9.78], [-3.83, 8.15, 9.78], [-3.84, 6.79, 11.7], [-1.92, 5.44, 11.7], [-1.92, 9.5, 13.61], [-3.84, 8.15, 13.61], [-3.84, 6.79, 15.53], [-1.92, 5.43, 15.53], [-1.92, 9.5, 17.45], [-3.84, 8.15, 17.45], [-3.84, 6.79, 19.37], [-1.92, 5.43, 19.37], [-1.92, 9.5, 21.29], [-3.84, 8.15, 21.29], [-3.84, 6.79, 23.21], [-1.92, 5.43, 23.21], [-1.94, 9.49, 25.09], [-3.86, 8.17, 25.1], [-3.86, 6.78, 26.96], [-1.9, 5.48, 26.87], [-1.98, 9.31, 28.96], [-3.99, 7.98, 28.96], [-3.83, 7.65, 6.67], [-1.91, 4.58, 6.67], [-11.51, 1.35, 7.89], [-9.59, 0.02, 7.88], [-9.59, 4.08, 9.78], [-11.52, 2.72, 9.78], [-11.52, 1.36, 11.7], [-9.6, 0.0, 11.7], [-9.6, 4.07, 13.61], [0.0, 2.72, 13.61], [0.0, 1.36, 15.53], [-9.6, 0.0, 15.53], [-9.6, 4.07, 17.45], [0.0, 2.72, 17.45], [0.0, 1.36, 19.37], [-9.6, 0.0, 19.37], [-9.6, 4.07, 21.29], [-11.52, 2.72, 21.29], [-11.52, 1.36, 23.21], [-9.6, 0.0, 23.21], [-9.59, 4.06, 25.16], [-11.5, 2.68, 25.12], [-0.05, 1.26, 26.99], [-9.62, 10.81, 27.27], [-9.72, 3.92, 29.03], [-0.09, 2.56, 28.9], [-11.51, 2.22, 6.67], [-9.59, 10.01, 6.67], [-11.51, 6.79, 7.89], [-9.59, 5.45, 7.88], [-9.59, 9.51, 9.78], [-11.52, 8.15, 9.78], [-11.52, 6.79, 11.7], [-9.6, 5.44, 11.7], [-9.6, 9.5, 13.61], [0.0, 8.15, 13.61], [0.0, 6.79, 15.53], [-9.6, 5.43, 15.53], [-9.6, 9.5, 17.45], [0.0, 8.15, 17.45], [0.0, 6.79, 19.37], [-9.6, 5.43, 19.37], [-9.6, 9.5, 21.29], [-11.52, 8.15, 21.29], [-11.52, 6.79, 23.21], [-9.6, 5.43, 23.21], [-9.57, 9.56, 25.2], [-11.49, 8.22, 25.05], [-11.48, 6.75, 26.83], [-9.6, 5.38, 27.12], [-9.7, 9.26, 29.22], [-0.1, 7.93, 28.79], [-11.51, 7.65, 6.67], [-9.59, 4.58, 6.67], [-8.9, 8.68, 53.61], [-8.03, 2.02, 54.77], [-8.05, 3.9, 53.28], [-9.82, 2.14, 53.06], [-10.79, 7.06, 53.32], [-7.12, 10.37, 52.99], [-0.33, 3.32, 51.6], [-9.0, 6.02, 51.67], [-0.14, 8.61, 51.66], [-8.8, 0.54, 51.5], [-10.25, 9.97, 50.23], [-7.25, 7.26, 50.1], [-7.48, 1.82, 49.97], [-10.26, 4.54, 49.87], [-8.83, 8.64, 48.5], [-0.19, 0.4, 48.5], [-8.84, 3.13, 48.5], [-0.19, 5.9, 48.5], [-7.4, 4.51, 47.16], [-10.14, 1.8, 46.96], [-10.4, 7.23, 46.96], [-7.39, 9.95, 46.75], [-0.19, 3.2, 45.41], [-8.83, 5.83, 45.41], [-0.2, 8.57, 45.41], [-8.83, 0.47, 45.41], [-10.28, 9.95, 44.07], [-7.26, 7.23, 43.86], [-7.52, 1.8, 43.86], [-10.27, 4.52, 43.66], [-8.83, 8.64, 42.31], [-0.19, 0.4, 42.32], [-8.84, 3.13, 42.31], [-0.19, 5.9, 42.31], [-7.4, 4.51, 40.97], [-10.14, 1.8, 40.77], [-10.4, 7.23, 40.77], [-7.39, 9.95, 40.56], [-0.19, 3.2, 39.22], [-8.83, 5.83, 39.22], [-0.2, 8.57, 39.22], [-8.83, 0.47, 39.22], [-10.28, 9.95, 37.88], [-7.26, 7.23, 37.67], [-7.52, 1.8, 37.67], [-10.27, 4.52, 37.47], [-8.83, 8.64, 36.13], [-0.19, 0.4, 36.13], [-8.84, 3.13, 36.13], [-0.19, 5.9, 36.12], [-7.37, 4.52, 34.73], [-10.15, 1.83, 34.52], [-10.3, 7.16, 34.56], [-7.48, 10.05, 34.31], [-0.02, 3.45, 33.0], [-8.66, 5.91, 32.88], [-0.15, 8.39, 32.99], [-8.88, 0.52, 32.83], [-10.43, 10.02, 31.47], [-6.96, 7.19, 31.28], [-7.5, 1.94, 31.38], [-10.29, 4.86, 31.14], [-5.48, 0.43, 30.68], [-4.83, 6.13, 30.55], [-3.14, 8.68, 53.61], [-2.27, 2.02, 54.77], [-2.29, 3.9, 53.28], [-4.06, 2.14, 53.06], [-5.03, 7.06, 53.32], [-1.36, 10.37, 52.99], [-6.09, 3.32, 51.6], [-3.24, 6.02, 51.67], [-5.9, 8.61, 51.66], [-3.04, 0.54, 51.5], [-4.49, 9.97, 50.23], [-1.49, 7.26, 50.1], [-1.72, 1.82, 49.97], [-4.5, 4.54, 49.87], [-3.07, 8.64, 48.5], [-5.95, 0.4, 48.5], [-3.08, 3.13, 48.5], [-5.95, 5.9, 48.5], [-1.63, 4.51, 47.16], [-4.38, 1.8, 46.96], [-4.64, 7.23, 46.96], [-1.63, 9.95, 46.75], [-5.95, 3.2, 45.41], [-3.07, 5.83, 45.41], [-5.96, 8.57, 45.41], [-3.07, 0.47, 45.41], [-4.51, 9.95, 44.07], [-1.5, 7.23, 43.86], [-1.76, 1.8, 43.86], [-4.51, 4.52, 43.66], [-3.07, 8.64, 42.31], [-5.95, 0.4, 42.32], [-3.08, 3.13, 42.31], [-5.95, 5.9, 42.31], [-1.63, 4.51, 40.97], [-4.38, 1.8, 40.77], [-4.64, 7.23, 40.77], [-1.63, 9.95, 40.56], [-5.95, 3.2, 39.22], [-3.07, 5.83, 39.22], [-5.96, 8.57, 39.22], [-3.07, 0.47, 39.22], [-4.51, 9.95, 37.88], [-1.5, 7.23, 37.67], [-1.76, 1.8, 37.67], [-4.51, 4.52, 37.47], [-3.07, 8.64, 36.13], [-5.95, 0.4, 36.13], [-3.08, 3.13, 36.13], [-5.95, 5.9, 36.12], [-1.72, 4.59, 34.71], [-4.38, 1.74, 34.69], [-4.74, 7.25, 34.58], [-1.39, 9.76, 34.54], [-5.85, 3.2, 33.05], [-3.5, 5.61, 32.91], [-5.97, 8.68, 33.03], [-2.97, 0.25, 33.42], [-4.02, 9.55, 31.94], [-1.92, 7.39, 31.78], [-1.89, 1.85, 32.06], [-3.96, 2.6, 31.17], [-0.93, 0.42, 30.22], [-0.65, 6.07, 30.24]], "relaxed_positions_A": [[-7.67, 1.35, 7.89], [-5.75, 0.02, 7.88], [-5.75, 4.08, 9.78], [-7.67, 2.72, 9.78], [-7.68, 1.36, 11.7], [-5.76, 0.0, 11.7], [-5.76, 4.07, 13.61], [-7.68, 2.72, 13.61], [-7.68, 1.36, 15.53], [-5.76, 0.0, 15.53], [-5.76, 4.07, 17.45], [-7.68, 2.72, 17.45], [-7.68, 1.36, 19.37], [-5.76, 0.0, 19.37], [-5.76, 4.07, 21.29], [-7.68, 2.72, 21.29], [-7.68, 1.36, 23.21], [-5.76, 0.0, 23.21], [-5.8, 4.03, 25.12], [-7.71, 2.65, 25.21], [-7.7, 1.39, 27.26], [-5.76, 0.05, 27.08], [-5.72, 4.31, 29.01], [-7.65, 2.87, 29.2], [-7.67, 2.22, 6.67], [-5.75, 10.01, 6.67], [-7.67, 6.79, 7.89], [-5.75, 5.45, 7.88], [-5.75, 9.51, 9.78], [-7.67, 8.15, 9.78], [-7.68, 6.79, 11.7], [-5.76, 5.44, 11.7], [-5.76, 9.5, 13.61], [-7.68, 8.15, 13.61], [-7.68, 6.79, 15.53], [-5.76, 5.43, 15.53], [-5.76, 9.5, 17.45], [-7.68, 8.15, 17.45], [-7.68, 6.79, 19.37], [-5.76, 5.43, 19.37], [-5.76, 9.5, 21.29], [-7.68, 8.15, 21.29], [-7.68, 6.79, 23.21], [-5.76, 5.43, 23.21], [-5.78, 9.55, 25.15], [-7.69, 8.16, 25.18], [-7.71, 6.8, 27.13], [-5.81, 5.44, 26.98], [-5.75, 9.5, 28.92], [-7.61, 8.12, 29.12], [-7.67, 7.65, 6.67], [-5.75, 4.58, 6.67], [-3.83, 1.35, 7.89], [-1.91, 0.02, 7.88], [-1.91, 4.08, 9.78], [-3.83, 2.72, 9.78], [-3.84, 1.36, 11.7], [-1.92, 0.0, 11.7], [-1.92, 4.07, 13.61], [-3.84, 2.72, 13.61], [-3.84, 1.36, 15.53], [-1.92, 0.0, 15.53], [-1.92, 4.07, 17.45], [-3.84, 2.72, 17.45], [-3.84, 1.36, 19.37], [-1.92, 0.0, 19.37], [-1.92, 4.07, 21.29], [-3.84, 2.72, 21.29], [-3.84, 1.36, 23.21], [-1.92, 0.0, 23.21], [-1.92, 4.02, 25.07], [-3.86, 2.7, 25.15], [-3.83, 1.43, 27.14], [-1.98, 10.84, 27.1], [-1.75, 4.28, 28.87], [-3.77, 3.04, 28.92], [-3.83, 2.22, 6.67], [-1.91, 10.01, 6.67], [-3.83, 6.79, 7.89], [-1.91, 5.45, 7.88], [-1.91, 9.51, 9.78], [-3.83, 8.15, 9.78], [-3.84, 6.79, 11.7], [-1.92, 5.44, 11.7], [-1.92, 9.5, 13.61], [-3.84, 8.15, 13.61], [-3.84, 6.79, 15.53], [-1.92, 5.43, 15.53], [-1.92, 9.5, 17.45], [-3.84, 8.15, 17.45], [-3.84, 6.79, 19.37], [-1.92, 5.43, 19.37], [-1.92, 9.5, 21.29], [-3.84, 8.15, 21.29], [-3.84, 6.79, 23.21], [-1.92, 5.43, 23.21], [-1.95, 9.51, 25.14], [-3.87, 8.18, 25.11], [-3.87, 6.75, 26.95], [-1.91, 5.46, 26.89], [-2.02, 9.29, 28.94], [-4.03, 7.91, 28.98], [-3.83, 7.65, 6.67], [-1.91, 4.58, 6.67], [-11.51, 1.35, 7.89], [-9.59, 0.02, 7.88], [-9.59, 4.08, 9.78], [-11.52, 2.72, 9.78], [-11.52, 1.36, 11.7], [-9.6, 0.0, 11.7], [-9.6, 4.07, 13.61], [0.0, 2.72, 13.61], [0.0, 1.36, 15.53], [-9.6, 0.0, 15.53], [-9.6, 4.07, 17.45], [0.0, 2.72, 17.45], [0.0, 1.36, 19.37], [-9.6, 0.0, 19.37], [-9.6, 4.07, 21.29], [-11.52, 2.72, 21.29], [-11.52, 1.36, 23.21], [-9.6, 0.0, 23.21], [-9.59, 4.06, 25.16], [-11.51, 2.68, 25.1], [-0.03, 1.3, 26.99], [-9.62, 10.82, 27.28], [-9.7, 4.01, 29.03], [-0.05, 2.65, 28.84], [-11.51, 2.22, 6.67], [-9.59, 10.01, 6.67], [-11.51, 6.79, 7.89], [-9.59, 5.45, 7.88], [-9.59, 9.51, 9.78], [-11.52, 8.15, 9.78], [-11.52, 6.79, 11.7], [-9.6, 5.44, 11.7], [-9.6, 9.5, 13.61], [0.0, 8.15, 13.61], [0.0, 6.79, 15.53], [-9.6, 5.43, 15.53], [-9.6, 9.5, 17.45], [0.0, 8.15, 17.45], [0.0, 6.79, 19.37], [-9.6, 5.43, 19.37], [-9.6, 9.5, 21.29], [-11.52, 8.15, 21.29], [-11.52, 6.79, 23.21], [-9.6, 5.43, 23.21], [-9.57, 9.56, 25.21], [-11.49, 8.22, 25.06], [-11.5, 6.78, 26.86], [-9.61, 5.4, 27.1], [-9.66, 9.26, 29.21], [-0.1, 7.97, 28.83], [-11.51, 7.65, 6.67], [-9.59, 4.58, 6.67], [-8.96, 8.73, 53.57], [-8.08, 2.06, 54.74], [-8.1, 3.94, 53.24], [-9.87, 2.18, 53.02], [-10.84, 7.1, 53.28], [-7.17, 10.41, 52.95], [-0.38, 3.36, 51.57], [-9.05, 6.06, 51.63], [-0.19, 8.65, 51.62], [-8.85, 0.58, 51.46], [-10.3, 10.01, 50.19], [-7.3, 7.3, 50.06], [-7.53, 1.86, 49.93], [-10.31, 4.59, 49.84], [-8.88, 8.68, 48.47], [-0.24, 0.44, 48.47], [-8.89, 3.18, 48.47], [-0.24, 5.94, 48.46], [-7.45, 4.56, 47.13], [-10.19, 1.84, 46.92], [-10.45, 7.27, 46.92], [-7.44, 9.99, 46.72], [-0.24, 3.25, 45.37], [-8.88, 5.87, 45.37], [-0.25, 8.61, 45.37], [-8.88, 0.51, 45.37], [-10.33, 9.99, 44.03], [-7.31, 7.27, 43.83], [-7.57, 1.84, 43.83], [-10.32, 4.56, 43.62], [-8.88, 8.68, 42.28], [-0.24, 0.44, 42.28], [-8.89, 3.18, 42.28], [-0.24, 5.94, 42.28], [-7.45, 4.56, 40.94], [-10.19, 1.84, 40.73], [-10.45, 7.27, 40.73], [-7.44, 9.99, 40.53], [-0.24, 3.25, 39.19], [-8.88, 5.87, 39.19], [-0.25, 8.61, 39.19], [-8.88, 0.51, 39.18], [-10.33, 9.99, 37.84], [-7.31, 7.27, 37.64], [-7.57, 1.84, 37.64], [-10.32, 4.56, 37.43], [-8.88, 8.68, 36.09], [-0.24, 0.44, 36.09], [-8.89, 3.18, 36.09], [-0.24, 5.94, 36.09], [-7.32, 4.47, 34.71], [-10.24, 1.9, 34.49], [-10.25, 7.08, 34.55], [-7.52, 10.01, 34.29], [0.04, 3.64, 32.98], [-8.55, 5.9, 32.89], [0.01, 8.49, 33.07], [-8.85, 0.61, 32.92], [-10.26, 9.99, 31.49], [-6.94, 7.21, 31.27], [-7.49, 2.01, 31.46], [-10.28, 5.04, 31.1], [-5.64, 0.17, 30.92], [-4.88, 6.05, 30.56], [-3.2, 8.73, 53.57], [-2.32, 2.06, 54.74], [-2.34, 3.94, 53.24], [-4.11, 2.18, 53.02], [-5.08, 7.1, 53.28], [-1.41, 10.41, 52.95], [-6.14, 3.36, 51.57], [-3.29, 6.06, 51.63], [-5.95, 8.65, 51.62], [-3.09, 0.58, 51.46], [-4.54, 10.01, 50.19], [-1.54, 7.3, 50.06], [-1.77, 1.86, 49.93], [-4.55, 4.59, 49.84], [-3.12, 8.68, 48.47], [-6.0, 0.44, 48.47], [-3.13, 3.18, 48.47], [-6.0, 5.94, 48.46], [-1.69, 4.56, 47.13], [-4.43, 1.84, 46.92], [-4.69, 7.27, 46.92], [-1.68, 9.99, 46.72], [-6.0, 3.25, 45.37], [-3.12, 5.87, 45.37], [-6.01, 8.61, 45.37], [-3.12, 0.51, 45.37], [-4.57, 9.99, 44.03], [-1.55, 7.27, 43.83], [-1.81, 1.84, 43.83], [-4.56, 4.56, 43.62], [-3.12, 8.68, 42.28], [-6.0, 0.44, 42.28], [-3.13, 3.18, 42.28], [-6.0, 5.94, 42.28], [-1.69, 4.56, 40.94], [-4.43, 1.84, 40.73], [-4.69, 7.27, 40.73], [-1.68, 9.99, 40.53], [-6.0, 3.25, 39.19], [-3.12, 5.87, 39.19], [-6.01, 8.61, 39.19], [-3.12, 0.51, 39.18], [-4.57, 9.99, 37.84], [-1.55, 7.27, 37.64], [-1.81, 1.84, 37.64], [-4.56, 4.56, 37.43], [-3.12, 8.68, 36.09], [-6.0, 0.44, 36.09], [-3.13, 3.18, 36.09], [-6.0, 5.94, 36.09], [-1.76, 4.63, 34.68], [-4.31, 1.63, 34.63], [-4.84, 7.41, 34.51], [-1.38, 9.76, 34.52], [-5.66, 3.24, 33.02], [-3.68, 5.62, 32.98], [-5.89, 8.95, 32.83], [-2.85, 0.2, 33.2], [-3.1, 9.29, 31.18], [-1.82, 7.34, 32.02], [-1.84, 1.99, 32.04], [-4.0, 2.28, 31.1], [-0.51, 0.65, 30.35], [-0.73, 6.13, 30.21]], "largest_force_eV_per_A": 0.026}, "notes_on_the_results": {"known_limit": "Our DFT code often warns that a k-mesh, which is shifted off Γ, lacks the crystal's symmetry. For 107 bulk crystals with that warning, the HSE06 gaps were within 0.1 eV of VASP's. Its effect on the slabs is untested. ", "warnings": ["Alone, the slab of Si has states deep in its gap, as a face that isn't fully reconstructed does. Its bare levels, the dipole and the work may therefore be far from a real surface's, and so may the line-up where the crystals hardly bond.", "CdGeAs₂'s bare levels, and so the dipole, are those of its partly filled plane, and may be far from a real surface's. So may the line-up, where the crystals hardly bond.", "The joined cell has rearranged, moving an atom of As in CdGeAs₂ by 2.3 Å, and another search could end elsewhere.", "The crystals have begun to react or mix, and the values include that. These atoms have lost at least half of their shortest bonds to their own crystal, and are bonded to the other: 1 Ge of CdGeAs₂ (from As to Si).", "Alone, the slab of CdGeAs₂ has rearranged, moving an atom of Ge by 1.5 Å. Its bare levels are that slab's, and the work is measured against it."]}, "run_times": ["structure search with the learned potential PET-MAD and D3 (284 atoms): 660 s on 16 vCPUs (AMD EPYC).", "r²SCAN+rVV10 potentials and edges of a bulk crystal in our DFT code, 2 runs (2 to 8 atoms): 5 to 8 s each on 16 vCPUs (AMD EPYC, Intel Xeon).", "HSE06 band edges of a bulk crystal in our DFT code, 2 runs (2 to 8 atoms): 6 to 21 s each on 16 vCPUs (AMD EPYC, Intel Xeon).", "r²SCAN+rVV10 relaxation of a slab in our DFT code, 5 runs (128 to 284 atoms): 173 to 2,413 s each on 16 vCPUs (AMD EPYC, Intel Xeon).", "r²SCAN+rVV10 single point of a slab in our DFT code, 5 runs (128 to 284 atoms): 53 to 379 s each on 16 vCPUs (AMD EPYC, Intel Xeon)."]}